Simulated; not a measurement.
{"material": "Ibam SiS₂(010) on Fm-3m LaAs(100)", "family": "junctions of semiconductors and insulators", "design": {"substrate": "LaAs", "film": "SiS2", "fit": 1}, "method": "Our DFT code. r²SCAN+rVV10 with PAW at 480 eV and a dipole correction, on two stoichiometric slabs that meet at one interface, in vacuum. A metal's slab is about 12 Å thick, and another's about 18 to 22 Å, or less in the densest crystals. The learned potential PET-MAD, with D3, thins the strained film, relaxes each slab's far face, and searches the placings of a few stored endings. It moves a magnetic metal, and some other magnets, only as a whole, and those thin as a usual metal does. For up to three pairs of endings, DFT then relaxes up to 6 Å on each side of the interface, with the rest of the film rigid, and the same atoms of each slab alone. The values are those of the pair with the highest work of separation less the cost of its two cuts, which is the potential's less what the bare slabs gain in DFT. Band edges are the unstrained bulk crystals' in HSE06, plus spin–orbit shifts from r²SCAN in VASP where an element is as heavy as Cu (in a magnet, only with Se, Br, Te or I). They are lined up by the atoms' potentials in each slab's middle, and followed to the interface along any field there. Where a metal's carriers enter r²SCAN's own bands, they are read just behind the relaxed atoms. The crystals were relaxed once beforehand in VASP's r²SCAN+rVV10, and PET-MAD ranked their faces.", "check_against_measurements": {"summary": "The valence offsets were compared with published measurements on 103 pairs, whatever face was measured, and the conduction offsets on 40, many of them derived from measured gaps. They were 0.91 and 0.93 eV off (root mean square). Half of the valence offsets were within 0.38 eV, but 19 missed by over 1 eV, and the worst by 3.9 eV. Sorted afterwards, those with a face that is said to be made neutral by a partly filled plane, or with a warning of a field, did no better than predicting no change, and those with a gap of over 6 eV were about 1.2 eV off. The work and the dipole are unchecked. About a fifth of the library was added after this comparison: most of its magnets, ordered alloys and semimetals, every crystal of over 24 atoms, and those with Pr, Nd or a noble gas.", "properties": {"valence offset": {"bar": "missed, with a mean error in a change of 0.92 eV, against a bar of 0.35 and 1.76 for predicting no change", "least_change_taken_as_resolved": "0.95 eV"}, "conduction offset": {"bar": "missed, with a mean error in a change of 0.70 eV, against a bar of 0.35 and 1.42 for predicting no change", "least_change_taken_as_resolved": "0.95 eV"}}}, "known_limit": "Our DFT code often warns that a k-mesh, which is shifted off Γ, lacks the crystal's symmetry. For 107 bulk crystals with that warning, the HSE06 gaps were within 0.1 eV of VASP's. Its effect on the slabs is untested.", "no_result": "LaAs has no gap in HSE06 with spin–orbit coupling.", "run_times": ["r²SCAN+rVV10 potentials and edges of a bulk crystal in our DFT code, 2 runs (2 to 6 atoms): 4 to 5 s each on 16 vCPUs (AMD EPYC).", "HSE06 band edges of a bulk crystal in our DFT code, 2 runs (2 to 6 atoms): 5 to 7 s each on 16 vCPUs (AMD EPYC).", "structure search with the learned potential PET-MAD and D3 (248 atoms): 395 s on 16 vCPUs (AMD EPYC)."]}